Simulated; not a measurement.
{"material": "F-43m AlAs(100) on C2/c Ba₂ZnO₃(001)", "family": "junctions of semiconductors and insulators", "design": {"substrate": "Ba2ZnO3", "film": "AlAs", "fit": 1}, "method": "One abrupt interface between two stoichiometric slabs in vacuum, at 0 K, with the film strained to the substrate. Indices are on the axes of each space group's standard setting. Each crystal was relaxed beforehand in r²SCAN+rVV10 in VASP. The learned potential PET-MAD ranked its faces and endings, and with D3 chose the arrangement, and but for magnetic metals and some other magnets set the film's thinning and inner displacements and each slab's far face, which DFT holds as they are. r²SCAN+rVV10 in our DFT code (PAW, 480 eV, dipole correction) relaxed up to 6 Å on each side of the interface, and the same atoms of each slab alone, for up to three pairs of endings. The values are those of the pair with the highest work of separation less the cost of its two cuts, which is the potential's less what the bare slabs gain in DFT. Band edges are those of the unstrained bulk crystals in HSE06, plus any spin–orbit shift from r²SCAN in VASP, lined up by the atoms' potentials in each slab's middle, and followed to the interface along any field there.", "check_against_measurements": {"summary": "The valence offsets were compared with published measurements on 103 pairs, whatever face was measured, and the conduction offsets on 40, many of them derived from measured gaps. They were 0.91 and 0.93 eV off (root mean square). Half of the valence offsets were within 0.38 eV, but 19 missed by over 1 eV, and the worst by 3.9 eV. Sorted afterwards, those with a face that is said to be made neutral by a partly filled plane, or with a warning of a field, did no better than predicting no change, and those with a gap of over 6 eV were about 1.2 eV off. The work and the dipole are unchecked. About a fifth of the library was added after this comparison: most of its magnets, ordered alloys and semimetals, every crystal of over 24 atoms, and those with Pr, Nd or a noble gas.", "properties": {"valence offset": {"bar": "missed, with a mean error in a change of 0.92 eV, against a bar of 0.35 and 1.76 for predicting no change", "least_change_taken_as_resolved": "0.95 eV"}, "conduction offset": {"bar": "missed, with a mean error in a change of 0.70 eV, against a bar of 0.35 and 1.42 for predicting no change", "least_change_taken_as_resolved": "0.95 eV"}}}, "known_limit": "Our DFT code often warns that a k-mesh, which is shifted off Γ, lacks the crystal's symmetry. For 107 bulk crystals with that warning, the HSE06 gaps were within 0.1 eV of VASP's. Its effect on the slabs is untested.", "warnings": ["Nothing tests how far the two crystals would react in time, or whether this interface could be grown. Other faces, endings or oxygen contents can give very different values."], "caution": "Some of these results are doubtful; see the notes after them.", "substrate": {"formula": "Ba2ZnO3", "space_group": "C2/c", "lattice_lengths_A": [5.803, 11.328, 12.557], "face": "(001)", "cells_in_the_ending": 1, "outer_planes_before_relaxing": "O, Ba at 0.5 Å, BaO at 1.4 Å, Zn at 1.6 Å", "on_the_relaxed_bare_face": "each element's outermost atom lies at a depth of 0.0 Å for O, 0.3 Å for Ba and 1.3 Å for Zn", "hse06_gap_eV": 4.47, "r2scan_rvv10_gap_without_spin_orbit_coupling_eV": 3.44, "spin_orbit_coupling_included": true, "bare_ionisation_energy_eV": 5.21, "bare_electron_affinity_eV": 0.74}, "film": {"formula": "AlAs", "space_group": "F-43m", "lattice_lengths_A": [5.667, 5.667, 5.667], "face": "(100)", "cells_in_the_ending": 2, "outer_planes_before_relaxing": "Al, As₂ at 1.4 Å, Al₂ at 2.8 Å", "on_the_relaxed_bare_face": "each element's outermost atom lies at a depth of 0.0 Å for As and 0.1 Å for Al", "note": "The lattice lengths are the unstrained crystal's, and the bare levels the strained film's.", "hse06_gap_eV": 1.98, "r2scan_rvv10_gap_without_spin_orbit_coupling_eV": 1.76, "spin_orbit_coupling_included": true, "bare_ionisation_energy_eV": 5.84, "bare_electron_affinity_eV": 3.86}, "fit": "4 cells of AlAs(100) on 2 of Ba₂ZnO₃(001), with [010] along [100], in 65.7 Å² and 128 atoms; the film is strained by +2.4% and −0.1% in the plane and −1.1% along its normal", "values": {"valence_offset_eV": 2.3, "conduction_offset_eV": -0.19, "work_of_separation_J_per_m2": 1.56, "shortest_distance_across_A": 1.72, "interface_dipole_eV": 2.93, "alignment": "straddling (type I), with the lower conduction edge in AlAs and the higher valence edge in AlAs"}, "standard_errors": {}, "definitions": {"valence_offset_eV": "The film's valence edge less the substrate's.", "conduction_offset_eV": "The film's conduction edge less the substrate's.", "work_of_separation_J_per_m2": "The energy to part the interface into two relaxed slabs, with the film still strained.", "shortest_distance_across_A": "The shortest distance between an atom of the substrate and one of the film.", "interface_dipole_eV": "How far joining raises the film's levels against the substrate's, from where a common vacuum level puts them."}, "search": ["the learned potential PET-MAD, with D3's dispersion, relaxed 32 placings of 2 pairs of endings, and has a work of separation of 1.55 J/m² for this one", "Ba₂ZnO₃ ends, before relaxing and in one cell of its face, in O, Ba at 0.5 Å, BaO at 1.4 Å, Zn at 1.6 Å", "AlAs(100) is made neutral by a partly filled outer plane, and ends, before relaxing and in 2 cells of its face, in Al, As₂ at 1.4 Å, Al₂ at 2.8 Å"], "other_endings": ["in the same DFT with AlAs ending in As, Al₂ at 1.4 Å, As₂ at 2.8 Å, which ranks 0.34 J/m² behind: valence offset +1.35 eV, conduction offset −1.14 eV, dipole +2.82 eV and work of separation 1.52 J/m², with a bare ionisation energy of 6.68 eV for AlAs and Al–O nearest across (its joined cell's furthest atom, of O, moved 1.51 Å; less sure, for states deep in a bare slab's gap, a rearranged joined cell and the start of a reaction or of mixing)"], "bonding": "shortest distance across 1.72 Å (Al–O, the film's atom first); contacts within 1.17 times their covalent radii and 0.7 Å of both atoms' shortest: Al–O 3.0 per nm² at 1.72–1.74 Å, As–Ba 9.1 per nm² at 3.23–3.72 Å", "structure": {"cell_A": [[5.803, 0.0, 0.0], [0.0, 11.328, 0.0], [0.0, 0.0, 50.4]], "symbols": "O Ba O Ba Zn O O Zn Ba O Ba O O Ba O Ba Zn O O Zn Ba O Ba O O Ba O Ba Zn O O Zn Ba O Ba O O Ba O Ba Zn O O Zn Ba O Ba O O Ba O Ba Zn O O Zn Ba O Ba O O Ba O Ba Zn O O Zn Ba O Ba O Al As As Al Al As As Al Al As As Al Al As As Al Al As As Al Al As As Al Al As As Al Al As As Al Al As As Al Al As As Al Al As As Al Al As As Al Al As As Al Al As As Al", "substrate_atoms": 72, "positions_from_the_learned_potential_A": [[0.7, 4.36, 6.76], [3.18, 4.28, 7.07], [2.92, 1.95, 7.92], [0.33, 2.32, 8.13], [3.25, 0.02, 8.09], [4.91, 11.28, 9.22], [4.86, 4.57, 9.25], [0.7, 11.31, 10.34], [3.59, 2.31, 10.52], [0.96, 1.92, 10.73], [0.69, 4.48, 11.44], [3.44, 4.55, 11.98], [3.75, 1.12, 12.84], [0.7, 1.18, 13.35], [0.4, 3.73, 14.08], [3.6, 3.34, 14.32], [0.69, 5.64, 14.46], [2.33, 5.63, 15.54], [2.33, 1.08, 15.54], [3.97, 5.64, 16.63], [1.06, 3.34, 16.76], [4.26, 3.73, 17.01], [3.96, 1.18, 17.73], [0.92, 1.12, 18.24], [1.23, 4.55, 19.11], [3.83, 4.42, 19.63], [3.88, 1.8, 20.46], [0.84, 2.37, 20.5], [4.01, 11.21, 20.88], [5.48, 10.91, 22.26], [5.39, 4.69, 21.68], [1.45, 0.18, 22.88], [4.07, 2.0, 23.27], [1.45, 2.15, 22.87], [1.09, 4.36, 23.83], [4.0, 4.44, 24.34], [3.61, 10.02, 6.76], [0.28, 9.94, 7.07], [0.01, 7.61, 7.92], [3.23, 7.99, 8.13], [0.35, 5.69, 8.09], [2.01, 5.61, 9.22], [1.96, 10.24, 9.25], [3.6, 5.65, 10.34], [0.68, 7.97, 10.52], [3.86, 7.58, 10.73], [3.59, 10.14, 11.44], [0.54, 10.21, 11.98], [0.85, 6.78, 12.84], [3.6, 6.84, 13.35], [3.3, 9.39, 14.08], [0.7, 9.0, 14.32], [3.59, 11.31, 14.46], [5.23, 11.3, 15.54], [5.23, 6.74, 15.54], [1.07, 11.31, 16.63], [3.96, 9.0, 16.76], [1.36, 9.39, 17.01], [1.06, 6.84, 17.73], [3.82, 6.78, 18.24], [4.13, 10.21, 19.11], [1.09, 10.17, 19.59], [0.82, 7.63, 20.3], [4.0, 8.0, 20.51], [0.95, 5.71, 20.69], [2.44, 5.78, 21.97], [2.56, 10.21, 21.79], [4.18, 5.74, 22.85], [1.45, 8.06, 22.84], [4.69, 7.58, 23.02], [4.59, 9.58, 24.44], [2.64, 0.13, 24.46], [3.4, 2.3, 43.42], [1.78, 3.91, 43.64], [5.04, 6.36, 43.64], [0.51, 2.31, 42.19], [3.41, 5.13, 42.18], [4.86, 3.71, 40.75], [1.98, 6.57, 40.76], [3.42, 2.31, 39.36], [0.52, 5.14, 39.36], [1.97, 3.72, 37.96], [4.87, 6.56, 37.96], [0.52, 7.97, 36.56], [3.42, 5.14, 36.56], [4.87, 3.72, 35.15], [1.97, 6.56, 35.15], [3.42, 2.31, 33.75], [0.52, 5.14, 33.75], [1.97, 3.72, 32.35], [4.87, 6.56, 32.35], [0.51, 7.98, 30.94], [3.42, 5.15, 30.97], [4.91, 3.76, 29.6], [1.99, 6.57, 29.57], [3.4, 7.96, 28.09], [0.54, 5.19, 28.17], [1.91, 3.58, 26.85], [5.07, 6.72, 26.67], [3.73, 4.88, 26.0], [3.4, 7.96, 43.42], [1.78, 9.57, 43.64], [5.04, 0.7, 43.64], [0.51, 7.97, 42.19], [3.41, 10.8, 42.18], [4.86, 9.37, 40.75], [1.98, 0.9, 40.76], [3.42, 7.97, 39.36], [0.52, 10.8, 39.36], [1.97, 9.39, 37.96], [4.87, 0.89, 37.96], [0.52, 2.31, 36.56], [3.42, 10.8, 36.56], [4.87, 9.39, 35.15], [1.97, 0.89, 35.15], [3.42, 7.97, 33.75], [0.52, 10.8, 33.75], [1.97, 9.39, 32.35], [4.87, 0.89, 32.35], [0.53, 2.3, 30.95], [3.4, 10.8, 30.96], [4.82, 9.38, 29.55], [1.95, 0.86, 29.54], [3.48, 2.32, 28.24], [0.42, 10.79, 28.12], [1.79, 9.27, 26.66], [4.93, 1.05, 26.66], [2.75, 0.09, 26.18]], "relaxed_positions_A": [[0.7, 4.36, 6.76], [3.18, 4.28, 7.07], [2.92, 1.95, 7.92], [0.33, 2.32, 8.13], [3.25, 0.02, 8.09], [4.91, 11.28, 9.22], [4.86, 4.57, 9.25], [0.7, 11.31, 10.34], [3.59, 2.31, 10.52], [0.96, 1.92, 10.73], [0.69, 4.48, 11.44], [3.44, 4.55, 11.98], [3.75, 1.12, 12.84], [0.7, 1.18, 13.35], [0.4, 3.73, 14.08], [3.6, 3.34, 14.32], [0.69, 5.64, 14.46], [2.33, 5.63, 15.54], [2.33, 1.08, 15.54], [3.97, 5.64, 16.63], [1.06, 3.34, 16.76], [4.26, 3.73, 17.01], [3.96, 1.18, 17.73], [0.92, 1.12, 18.24], [1.23, 4.55, 19.11], [3.82, 4.44, 19.64], [3.89, 1.81, 20.44], [0.81, 2.38, 20.5], [4.01, 11.22, 20.87], [5.5, 10.9, 22.25], [5.4, 4.69, 21.68], [1.45, 0.19, 22.88], [4.09, 2.0, 23.24], [1.46, 2.16, 22.85], [1.11, 4.36, 23.84], [4.0, 4.43, 24.33], [3.61, 10.02, 6.76], [0.28, 9.94, 7.07], [0.01, 7.61, 7.92], [3.23, 7.99, 8.13], [0.35, 5.69, 8.09], [2.01, 5.61, 9.22], [1.96, 10.24, 9.25], [3.6, 5.65, 10.34], [0.68, 7.97, 10.52], [3.86, 7.58, 10.73], [3.59, 10.14, 11.44], [0.54, 10.21, 11.98], [0.85, 6.78, 12.84], [3.6, 6.84, 13.35], [3.3, 9.39, 14.08], [0.7, 9.0, 14.32], [3.59, 11.31, 14.46], [5.23, 11.3, 15.54], [5.23, 6.74, 15.54], [1.07, 11.31, 16.63], [3.96, 9.0, 16.76], [1.36, 9.39, 17.01], [1.06, 6.84, 17.73], [3.82, 6.78, 18.24], [4.13, 10.21, 19.11], [1.09, 10.18, 19.6], [0.83, 7.64, 20.28], [4.0, 8.0, 20.53], [0.95, 5.72, 20.7], [2.46, 5.8, 21.96], [2.58, 10.21, 21.78], [4.19, 5.75, 22.87], [1.44, 8.07, 22.83], [4.71, 7.59, 23.01], [4.59, 9.59, 24.45], [2.65, 0.14, 24.43], [3.39, 2.31, 43.45], [1.77, 3.92, 43.67], [5.03, 6.38, 43.67], [0.5, 2.32, 42.22], [3.4, 5.15, 42.21], [4.84, 3.72, 40.78], [1.96, 6.58, 40.78], [3.4, 2.32, 39.39], [0.5, 5.15, 39.39], [1.95, 3.74, 37.99], [4.85, 6.57, 37.99], [0.5, 7.98, 36.58], [3.4, 5.15, 36.58], [4.85, 3.74, 35.18], [1.95, 6.57, 35.18], [3.4, 2.32, 33.78], [0.5, 5.15, 33.78], [1.95, 3.74, 32.38], [4.85, 6.57, 32.38], [0.5, 7.99, 30.97], [3.4, 5.16, 30.99], [4.89, 3.77, 29.63], [1.98, 6.59, 29.58], [3.39, 7.97, 28.11], [0.53, 5.18, 28.19], [1.9, 3.57, 26.86], [5.04, 6.71, 26.68], [3.74, 4.85, 26.0], [3.39, 7.97, 43.45], [1.77, 9.59, 43.67], [5.03, 0.71, 43.67], [0.5, 7.98, 42.22], [3.4, 10.81, 42.21], [4.84, 9.39, 40.78], [1.96, 0.92, 40.78], [3.4, 7.98, 39.39], [0.5, 10.82, 39.39], [1.95, 9.4, 37.99], [4.85, 0.9, 37.99], [0.5, 2.32, 36.58], [3.4, 10.82, 36.58], [4.85, 9.4, 35.18], [1.95, 0.9, 35.18], [3.4, 7.98, 33.78], [0.5, 10.82, 33.78], [1.95, 9.4, 32.38], [4.85, 0.9, 32.38], [0.52, 2.31, 30.98], [3.39, 10.81, 30.98], [4.81, 9.39, 29.57], [1.93, 0.87, 29.56], [3.47, 2.33, 28.27], [0.4, 10.79, 28.14], [1.77, 9.3, 26.66], [4.9, 1.06, 26.69], [2.72, 0.13, 26.15]], "largest_force_eV_per_A": 0.059}, "notes_on_the_results": {"warnings": ["AlAs's bare levels, and so the dipole, are those of its partly filled plane, and may be far from a real surface's. So may the line-up, where the crystals hardly bond.", "The joined cell has rearranged, moving an atom of O in Ba₂ZnO₃ by 1.9 Å and an atom of Al in AlAs by 1.2 Å, and another search could end elsewhere.", "Alone, the slab of AlAs has rearranged, moving an atom of Al by 1.4 Å. Its bare levels are that slab's, and the work is measured against it."]}, "run_times": ["structure search with the learned potential PET-MAD and D3 (128 atoms): 280 s on 16 vCPUs (AMD EPYC).", "r²SCAN+rVV10 potentials and edges of a bulk crystal in our DFT code, 2 runs (2 to 24 atoms): 4 to 14 s each on 16 vCPUs (AMD EPYC).", "HSE06 band edges of a bulk crystal in our DFT code (24 atoms): 9 s on 60 vCPUs (AMD EPYC).", "HSE06 band edges of a bulk crystal in our DFT code (2 atoms): 6 s on 16 vCPUs (AMD EPYC).", "r²SCAN+rVV10 relaxation of a slab in our DFT code, 5 runs (56 to 128 atoms): 42 to 453 s each on 16 vCPUs (AMD EPYC).", "r²SCAN+rVV10 single point of a slab in our DFT code, 5 runs (56 to 128 atoms): 22 to 135 s each on 16 vCPUs (AMD EPYC, Intel Xeon)."]}